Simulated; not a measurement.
{"subject": "Diffusion of B along the coincidence interface of Ir(111) with Si-terminated 3C-SiC(111)", "series": ["Solutes and the host's own atoms diffusing along the coincidence interface of Ir(111) with Si-terminated 3C-SiC(111), in which the moving element changes", "Diffusion of B along interfaces of Ir (fcc), in which the liner or cap changes"], "method": "Plane-wave PAW r²SCAN, at a cutoff of 570 eV, with no spin–orbit coupling, zero-point energy, tunnelling or entropy. The periodic cell has 144 sites and one defect, 9.4 Å from its images. Its size is fixed, as are the atoms at its second interface, 13.2 Å away through the Ir and 10.3 Å on the other side. The perfect crystal's cell has 108 sites, and meshes that are about as dense. A learned potential proposed the defect's forms and the hops between them, some of several atoms at once, from 4.5 Å into the Ir, where heights are negative, to 1.0 Å beyond the interface. The guest wasn't tried on the sites of the SiC or inside that, where it may lie lower. An optimiser of ours then relaxed on r²SCAN's forces the forms that might be lowest, and the forms and saddles of the lowest routes, aiming at 0.03 eV/Å, on 6 k-points and with a Gaussian smearing of 0.25 eV. Those runs had no spin. Hops in which atoms pass from site to site in a ring round the cell were left out. Each relaxed hop was traced from end to end, in steps that move no atom by more than about 1 Å, so a short one may have no points but its ends and its top. No frequencies were calculated. Each energy is a single point on 31 k-points, with a search for lower electronic states, extrapolated from a smearing of 0.15 eV. There the program solves a few k-points and interpolates to the rest, and the search's trials take a coarser mesh. The other methods are such single points on r²SCAN's deciding structures, on 31 k-points, scaled to their own volume of Ir: PBEsol (390 eV, lengths × 0.9959) and RPBE (390 eV, lengths × 1.011). Lengths, charges and moments are r²SCAN's. A route is a chain of hops that carries B on without end, at least partly along the named direction, and its migration barrier is its highest point over that defect's lowest form. Each activation energy counts from the lowest state in its own cell, so where the interface binds the mover it can have a higher one than the crystal and still carry more. An activation energy adds the cost of forming that defect from the lowest state of B in the same cell, with the host's atoms taken from or given to the perfect crystal. B was made to travel only as an interstitial.", "known_errors": "In random cases without a gap, a second search, twice as hard and on another potential, changed the easiest direction's value by 0.03 eV on average (2% of the mean value), and by over 0.1 eV in 4 of 32, and the other direction's by 0.02 eV on average (1% of the mean value), and by over 0.1 eV in 3 of 32. In tests, mostly of metals' grain boundaries, a new search in a cell of about twice the area changed the easiest direction's value by 0.15 eV on average (8% of the mean value), and by over 0.1 eV in 7 of 12, and the other direction's by 0.13 eV on average (6% of the mean value), and by over 0.1 eV in 3 of 11. One ordered boundary or interface at 0 K isn't a real one, which is more disordered and has many routes.", "lab_check": "This sort missed its lab check, of activation energies along wires' interfaces. Differences between liners or caps were off by 0.39 eV, or 128% of their measured size. Real liners and caps are often amorphous, and ours are crystals.", "clean_interface": {"method": "r²SCAN", "surface_cells_of_wire_and_partner": [4, 3], "angle_between_their_shortest_lattice_vectors_deg": 30.0, "wire_strain_percent": 0, "partner_principal_strains_percent": [1.9, 1.9], "wire_thickness_A": 13.2, "partner_thickness_A": 10.3, "wire_atoms_in_a_full_layer": 12, "wire_atoms_added_at_the_interface": 0, "wires_outer_layers": [{"atoms": 12, "spacing_from_the_partners_first_layer_A": 2.29}], "pairs_across_the_interface": {"Ir-C": {"shortest_A": 2.82}, "Ir-Si": {"shortest_A": 2.41, "within_3.02_A": {"pairs_per_nm2": 23.4, "mean_A": 2.69}}}, "work_of_separation_J_m2": 4.42, "work_of_parting_one_layer_within_the_wire_J_m2": 4.22, "found_by": "learned potentials' searches over translations and the number of the wire's atoms, with the lowest forms relaxed in r²SCAN. The orientation and termination were chosen, and the interface was kept sharp."}, "in_the_perfect_crystal": [{"defect": "B on a site", "searched": {"PET-MAD": {"starts": 5, "forms": 1}, "r²SCAN": {"forms": 1}}, "forms": [{"form": "A", "B": {"neighbours_A": {"Ir": [2.04, 2.04, 2.04, 2.05, 2.47]}, "next_atom_beyond_those_A": 3.06, "Voronoi_volume_A3": 12.5, "from_the_nearest_Ir_site_A": 1.39, "Bader_charge_e": 0.48}, "over_the_lowest_form_eV": {"r²SCAN": 0.0}}], "lowest_form_over_the_lowest_state_of_B_here_eV": {"r²SCAN": 0.61, "PBEsol": 0.79, "RPBE": 0.68}}, {"defect": "B as an interstitial", "searched": {"PET-MAD": {"starts": 23, "forms": 2, "paths": 8}, "r²SCAN": {"forms": 2, "paths": 1}}, "forms": [{"form": "A", "B": {"neighbours_A": {"Ir": [2.05, 2.05, 2.05, 2.05, 2.05, 2.05]}, "next_atom_beyond_those_A": 3.36, "Voronoi_volume_A3": 8.7, "Bader_charge_e": 0.39}, "over_the_lowest_form_eV": {"r²SCAN": 0.0}}, {"form": "B", "B": {"neighbours_A": {"Ir": [1.92, 1.93, 1.93, 1.93]}, "next_atom_beyond_those_A": 3.2, "Voronoi_volume_A3": 10.5, "Bader_charge_e": 1.04}, "over_the_lowest_form_eV": {"r²SCAN": 2.33}}], "lowest_form_over_the_lowest_state_of_B_here_eV": {"r²SCAN": 0.0, "PBEsol": 0.0, "RPBE": 0.0}, "main_hops": [{"hop": 1, "between_forms": ["A", "B"], "atoms_that_move_A": [["B", 1.66]], "B_at_the_top": {"neighbours_A": {"Ir": [1.89, 1.89, 1.89, 2.1]}, "next_atom_beyond_those_A": 2.86, "Voronoi_volume_A3": 10.2, "Bader_charge_e": 1.07}, "top_over_its_two_ends_eV": {"r²SCAN": [2.4, 0.07]}, "top_over_the_lowest_form_eV": {"r²SCAN": 2.4}}], "lowest_route_in_any_direction": {"hops_in_a_repeat": 2, "repeat_A": 2.72, "highest_hop": 1, "migration_barrier_eV": {"r²SCAN": 2.4, "PBEsol": 2.5, "RPBE": 2.26}}}], "at_the_interface": [{"defect": "B on a site", "searched": {"PET-MAD": {"starts": 20, "forms": 5}, "r²SCAN": {"forms": 1}}, "forms": [{"form": "A", "B": {"height_A": -1.82, "neighbours_A": {"Ir": [2.03, 2.05, 2.1, 2.12]}, "next_atom_beyond_those_A": 2.65, "Voronoi_volume_A3": 13.2, "from_the_nearest_Ir_site_A": 1.21, "Bader_charge_e": 0.4}, "over_the_lowest_form_eV": {"r²SCAN": 0.0}}], "lowest_form_over_the_lowest_state_of_B_here_eV": {"r²SCAN": 1.15, "PBEsol": 1.42, "RPBE": 1.12}}, {"defect": "B as an interstitial", "searched": {"PET-MAD": {"starts": 80, "forms": 17, "paths": 156}, "r²SCAN": {"forms": 7, "paths": 5, "further_tops_looked_at": 7}}, "forms": [{"form": "A", "B": {"height_A": 0.23, "neighbours_A": {"C": [1.58], "Ir": [2.09, 2.09, 2.09], "Si": [2.16, 2.16, 2.16]}, "next_atom_beyond_those_A": 3.46, "Voronoi_volume_A3": 8.6, "Bader_charge_e": 0.71}, "over_the_lowest_form_eV": {"r²SCAN": 0.0}}, {"form": "B", "B": {"height_A": 0.26, "neighbours_A": {"C": [1.56], "Ir": [2.09, 2.09, 2.09], "Si": [2.15, 2.15, 2.15]}, "next_atom_beyond_those_A": 3.44, "Voronoi_volume_A3": 8.6, "Bader_charge_e": 0.7}, "over_the_lowest_form_eV": {"r²SCAN": 0.1}}, {"form": "C", "B": {"height_A": -2.15, "neighbours_A": {"Ir": [2.04, 2.06, 2.06, 2.07, 2.08, 2.14]}, "next_atom_beyond_those_A": 3.25, "Voronoi_volume_A3": 8.9, "Bader_charge_e": 0.36}, "over_the_lowest_form_eV": {"r²SCAN": 0.73}}, {"form": "D", "B": {"height_A": -1.8, "neighbours_A": {"Ir": [1.9, 1.97, 1.97, 1.97]}, "next_atom_beyond_those_A": 3.13, "Voronoi_volume_A3": 10.7, "Bader_charge_e": 1.01}, "over_the_lowest_form_eV": {"r²SCAN": 2.09}}], "lowest_form_over_the_lowest_state_of_B_here_eV": {"r²SCAN": 0.0, "PBEsol": 0.0, "RPBE": 0.0}, "main_hops": [{"hop": 1, "between_forms": ["C", "C"], "atoms_that_move_A": [["B", 2.57]], "B_at_the_top": {"height_A": -2.17, "neighbours_A": {"Ir": [1.9, 1.99, 1.99]}, "next_atom_beyond_those_A": 2.27, "Voronoi_volume_A3": 10.5, "Bader_charge_e": 0.79}, "top_over_its_two_ends_eV": {"r²SCAN": [0.75, 0.75]}, "top_over_the_lowest_form_eV": {"r²SCAN": 1.48}}, {"hop": 2, "between_forms": ["D", "C"], "atoms_that_move_A": [["B", 1.68]], "B_at_the_top": {"height_A": -1.83, "neighbours_A": {"Ir": [1.9, 1.93, 1.93, 2.15]}, "next_atom_beyond_those_A": 2.77, "Voronoi_volume_A3": 10.4, "Bader_charge_e": 1.01}, "top_over_its_two_ends_eV": {"r²SCAN": [0.07, 1.43]}, "top_over_the_lowest_form_eV": {"r²SCAN": 2.16}}], "lowest_route_along_[-101]": {"hops_in_a_repeat": 3, "repeat_A": {"[-101]": 5.44, "[1-21]": 0.0}, "highest_hop": 2, "migration_barrier_eV": {"r²SCAN": 2.16, "PBEsol": 2.47, "RPBE": 1.99}}, "lowest_route_along_[1-21]": {"hops_in_a_repeat": 3, "repeat_A": {"[-101]": 2.72, "[1-21]": 4.71}, "highest_hop": 2, "migration_barrier_eV": {"r²SCAN": 2.16, "PBEsol": 2.47, "RPBE": 1.99}}}], "result": {"in the perfect crystal": {"carried_in_r²SCAN_by": "B as an interstitial", "activation_energy_eV": {"r²SCAN": 2.4, "PBEsol": 2.5, "RPBE": 2.26}}, "along [-101]": {"carried_in_r²SCAN_by": "B as an interstitial", "activation_energy_eV": {"r²SCAN": 2.16, "PBEsol": 2.47, "RPBE": 1.99}}, "along [1-21]": {"carried_in_r²SCAN_by": "B as an interstitial", "activation_energy_eV": {"r²SCAN": 2.16, "PBEsol": 2.47, "RPBE": 1.99}}, "segregation_energy_eV_negative_if_bound": {"r²SCAN": -1.2, "PBEsol": -1.28, "RPBE": -1.05}, "easiest_top_over_the_lowest_state_in_the_perfect_crystal_eV": {"r²SCAN": 0.96, "PBEsol": 1.19, "RPBE": 0.94}, "easiest_direction_less_the_perfect_crystal_eV": {"r²SCAN": -0.24, "PBEsol": -0.03, "RPBE": -0.27}, "agreement": "In r²SCAN and RPBE the activation energy is lower along the interface. In PBEsol the difference is within 0.05 eV of zero. They span 0.24 eV, or 89% of the largest.", "with_the_segregation_energy_counted": {"about": "That difference plus the segregation energy is the change in the activation energy of the flux of B, while it's dilute and in equilibrium with the perfect crystal. A strongly bound one soon fills its sites, and then gains less.", "easiest_direction_less_the_perfect_crystal_eV": {"r²SCAN": -1.44, "PBEsol": -1.31, "RPBE": -1.32}, "agreement": "The methods agree on the sign. In r²SCAN, PBEsol and RPBE that flux has a lower activation energy along the interface. They span 0.13 eV, or 9% of the largest."}, "log10_rates": {"about": "The common logarithm of (kT/h) exp(−E/kT), per second, with that activation energy as E. The prefactor is assumed, and entropies and correlation are left out, so it may be off by a few powers of ten.", "at_100_C": {"easiest direction": {"r²SCAN": -16.3, "PBEsol": -20.5, "RPBE": -14.0, "spread": 6.5}, "perfect crystal": {"r²SCAN": -19.5, "PBEsol": -20.9, "RPBE": -17.6, "spread": 3.3}}, "at_400_C": {"easiest direction": {"r²SCAN": -3.0, "PBEsol": -5.3, "RPBE": -1.8, "spread": 3.5}, "perfect crystal": {"r²SCAN": -4.8, "PBEsol": -5.6, "RPBE": -3.8, "spread": 1.8}}}}, "structures": {"of": "B as an interstitial, at the interface, relaxed in r²SCAN", "cell_A": [[8.1561, 4.7089, 0.0], [-8.1561, 4.7089, 0.0], [0.0, 0.0, 23.4848]], "interface_at_z_A": 11.74, "symbols": "Ir Ir Ir Ir Si Si Si C C C Ir Ir Ir Ir Si Si Si C C C Ir Ir Ir Ir Si Si Si C C C Ir Ir Ir Ir Ir Ir Ir Ir Ir Ir Ir Ir Ir Ir Ir Ir Ir Ir Ir Ir Si Si Si C C C Si Si Si C C C Si Si Si C C C Ir Ir Ir Ir Ir Ir Ir Ir Ir Ir Ir Ir Ir Ir Ir Ir Ir Ir Ir Ir Si Si Si C C C Si Si Si C C C Si Si Si C C C Ir Ir Ir Ir Ir Ir Ir Ir Ir Ir Ir Ir Ir Ir Ir Ir Ir Ir Ir Ir Si Si Si C C C Si Si Si C C C Si Si Si C C C B", "lowest_form_A": [[0.9, 3.14, 23.01], [2.29, 0.78, 23.01], [4.99, 0.76, 23.01], [-1.8, 3.13, 23.06], [2.73, 1.57, 20.45], [-2.7, 4.69, 20.45], [-0.01, 3.13, 20.45], [-1.8, 3.13, 20.97], [0.91, 1.56, 21.09], [0.91, 4.7, 21.06], [-1.82, 7.85, 23.01], [-0.43, 5.49, 23.01], [2.27, 5.46, 23.01], [-4.52, 7.84, 23.06], [0.01, 6.28, 20.45], [-5.42, 9.4, 20.45], [-2.72, 7.84, 20.45], [-4.52, 7.84, 20.97], [-1.8, 6.27, 21.09], [-1.8, 9.41, 21.06], [3.62, 7.85, 23.01], [5.01, 5.49, 23.01], [7.7, 5.46, 23.01], [0.91, 7.84, 23.06], [5.45, 6.28, 20.45], [0.02, 9.4, 20.45], [2.71, 7.84, 20.45], [0.91, 7.84, 20.97], [3.63, 6.27, 21.09], [3.63, 9.41, 21.06], [2.27, 2.34, 1.74], [0.91, 4.7, 1.67], [-1.81, 4.71, 1.74], [-0.44, 2.34, 1.74], [3.63, 1.56, 3.93], [2.27, 3.92, 3.93], [-0.44, 3.92, 3.93], [0.92, 1.56, 3.96], [4.99, 0.78, 6.15], [-1.8, 3.13, 6.19], [0.92, 3.14, 6.14], [2.27, 0.77, 6.15], [-1.79, 4.71, 8.36], [-0.44, 2.34, 8.36], [2.26, 2.35, 8.36], [0.92, 4.7, 8.37], [-0.42, 3.87, 10.62], [0.89, 1.57, 10.54], [3.57, 1.6, 10.64], [2.29, 3.96, 10.62], [2.73, 1.72, 12.9], [2.68, 4.64, 12.88], [-0.02, 3.2, 12.88], [-1.78, 3.1, 13.62], [0.9, 1.57, 13.44], [0.91, 4.7, 13.61], [0.91, 4.7, 15.46], [-1.8, 3.12, 15.47], [0.91, 1.56, 15.41], [-0.89, 1.56, 16.06], [-0.9, 4.7, 16.06], [1.82, 3.12, 16.06], [1.82, 3.12, 17.95], [-0.89, 1.56, 17.95], [-0.9, 4.7, 17.95], [-2.72, 4.71, 18.55], [0.02, 3.13, 18.56], [2.72, 1.55, 18.55], [-0.45, 7.04, 1.74], [-1.81, 9.41, 1.67], [-4.53, 9.42, 1.74], [-3.15, 7.05, 1.74], [0.91, 6.27, 3.93], [-0.45, 8.62, 3.93], [-3.16, 8.63, 3.93], [-1.81, 6.27, 3.96], [2.27, 5.48, 6.14], [-4.52, 7.84, 6.19], [-1.8, 7.84, 6.15], [-0.44, 5.48, 6.14], [-4.52, 9.41, 8.36], [-3.17, 7.04, 8.38], [-0.45, 7.06, 8.36], [-1.8, 9.41, 8.36], [-3.14, 8.58, 10.6], [-1.78, 6.28, 10.54], [0.86, 6.26, 10.62], [-0.42, 8.67, 10.6], [0.08, 6.26, 12.88], [-0.04, 9.34, 12.88], [-2.74, 7.91, 12.88], [-4.51, 7.87, 13.62], [-1.79, 6.27, 13.44], [-1.8, 9.41, 13.61], [-1.8, 9.41, 15.46], [-4.52, 7.85, 15.47], [-1.8, 6.27, 15.41], [-3.61, 6.26, 16.04], [-3.62, 9.42, 16.06], [-0.9, 7.83, 16.06], [-0.9, 7.83, 17.95], [-3.61, 6.26, 17.94], [-3.62, 9.41, 17.95], [-5.44, 9.41, 18.56], [-2.7, 7.84, 18.55], [0.0, 6.26, 18.56], [4.99, 7.04, 1.74], [3.63, 9.41, 1.67], [0.91, 9.42, 1.74], [2.28, 7.05, 1.74], [6.35, 6.27, 3.93], [4.99, 8.62, 3.93], [2.28, 8.63, 3.93], [3.63, 6.27, 3.96], [7.7, 5.49, 6.15], [0.92, 7.84, 6.19], [3.64, 7.84, 6.15], [4.99, 5.48, 6.15], [0.93, 9.41, 8.38], [2.28, 7.04, 8.36], [4.99, 7.07, 8.38], [3.64, 9.41, 8.34], [2.27, 8.55, 10.64], [3.64, 6.24, 10.54], [6.3, 6.27, 10.6], [5.06, 8.65, 10.64], [5.52, 6.26, 12.88], [5.58, 9.32, 12.9], [2.59, 7.76, 12.9], [0.88, 7.83, 13.62], [3.63, 6.26, 13.44], [3.63, 9.41, 13.55], [3.63, 9.41, 15.44], [0.9, 7.83, 15.47], [3.63, 6.26, 15.41], [1.83, 6.27, 16.06], [1.82, 9.41, 16.04], [4.53, 7.84, 16.04], [4.54, 7.84, 17.94], [1.83, 6.27, 17.95], [1.82, 9.41, 17.94], [0.0, 9.41, 18.55], [2.74, 7.84, 18.55], [5.44, 6.26, 18.55], [-4.52, 4.7, 11.98]], "top_of_the_easiest_route_A": [[0.9, 3.14, 23.01], [2.29, 0.78, 23.01], [4.99, 0.76, 23.01], [-1.8, 3.13, 23.06], [2.73, 1.57, 20.45], [-2.7, 4.69, 20.45], [-0.01, 3.13, 20.45], [-1.8, 3.13, 20.97], [0.91, 1.56, 21.09], [0.91, 4.7, 21.06], [-1.82, 7.85, 23.01], [-0.43, 5.49, 23.01], [2.27, 5.46, 23.01], [-4.52, 7.84, 23.06], [0.01, 6.28, 20.45], [-5.42, 9.4, 20.45], [-2.72, 7.84, 20.45], [-4.52, 7.84, 20.97], [-1.8, 6.27, 21.09], [-1.8, 9.41, 21.06], [3.62, 7.85, 23.01], [5.01, 5.49, 23.01], [7.7, 5.46, 23.01], [0.91, 7.84, 23.06], [5.45, 6.28, 20.45], [0.02, 9.4, 20.45], [2.71, 7.84, 20.45], [0.91, 7.84, 20.97], [3.63, 6.27, 21.09], [3.63, 9.41, 21.06], [2.26, 2.33, 1.73], [0.91, 4.7, 1.67], [-1.81, 4.71, 1.73], [-0.44, 2.34, 1.73], [3.64, 1.56, 3.91], [2.27, 3.91, 3.92], [-0.44, 3.91, 3.92], [0.9, 1.56, 3.93], [5.01, 0.79, 6.1], [-1.8, 3.13, 6.18], [0.92, 3.14, 6.14], [2.23, 0.8, 6.07], [-1.79, 4.7, 8.36], [-0.43, 2.34, 8.37], [2.28, 2.35, 8.35], [0.92, 4.71, 8.36], [-0.35, 3.86, 10.6], [0.96, 1.55, 10.55], [3.58, 1.81, 10.93], [2.32, 4.04, 10.6], [2.76, 1.55, 13.06], [2.68, 4.65, 12.91], [-0.03, 3.2, 12.92], [-1.79, 3.13, 13.65], [0.89, 1.56, 13.48], [0.91, 4.71, 13.62], [0.91, 4.71, 15.47], [-1.8, 3.13, 15.5], [0.9, 1.56, 15.44], [-0.9, 1.56, 16.09], [-0.9, 4.71, 16.07], [1.81, 3.13, 16.07], [1.82, 3.13, 17.95], [-0.9, 1.56, 17.96], [-0.9, 4.71, 17.95], [-2.72, 4.71, 18.56], [0.02, 3.13, 18.56], [2.72, 1.55, 18.56], [-0.45, 7.04, 1.73], [-1.81, 9.4, 1.67], [-4.53, 9.41, 1.73], [-3.15, 7.05, 1.73], [0.91, 6.26, 3.93], [-0.45, 8.62, 3.93], [-3.16, 8.63, 3.92], [-1.8, 6.27, 3.94], [2.27, 5.48, 6.14], [-4.51, 7.83, 6.18], [-1.79, 7.83, 6.14], [-0.45, 5.48, 6.14], [-4.5, 9.41, 8.37], [-3.15, 7.04, 8.36], [-0.44, 7.06, 8.38], [-1.79, 9.4, 8.36], [-3.08, 8.6, 10.61], [-1.79, 6.26, 10.58], [0.87, 6.28, 10.6], [-0.38, 8.69, 10.6], [0.09, 6.28, 12.91], [-0.03, 9.35, 12.91], [-2.76, 7.91, 12.91], [-4.53, 7.86, 13.65], [-1.8, 6.3, 13.48], [-1.81, 9.41, 13.62], [-1.81, 9.41, 15.47], [-4.53, 7.85, 15.5], [-1.8, 6.29, 15.44], [-3.61, 6.28, 16.08], [-3.62, 9.42, 16.08], [-0.9, 7.84, 16.08], [-0.9, 7.84, 17.96], [-3.61, 6.28, 17.96], [-3.62, 9.42, 17.96], [-5.44, 9.42, 18.56], [-2.7, 7.84, 18.57], [0.0, 6.26, 18.56], [4.99, 7.04, 1.73], [3.63, 9.4, 1.67], [0.9, 9.42, 1.73], [2.28, 7.04, 1.73], [6.36, 6.26, 3.92], [5.0, 8.62, 3.91], [2.27, 8.62, 3.91], [3.63, 6.25, 3.92], [7.71, 5.49, 6.14], [0.92, 7.84, 6.18], [3.66, 7.78, 6.07], [5.0, 5.46, 6.14], [0.93, 9.43, 8.35], [2.29, 7.04, 8.36], [4.99, 7.05, 8.34], [3.6, 9.38, 8.08], [2.32, 8.59, 10.7], [3.68, 6.3, 10.55], [6.35, 6.25, 10.6], [5.22, 8.53, 10.94], [5.52, 6.28, 12.91], [5.41, 9.39, 13.06], [2.7, 7.92, 12.94], [0.91, 7.84, 13.62], [3.64, 6.28, 13.45], [3.62, 9.41, 13.7], [3.63, 9.41, 15.53], [0.91, 7.84, 15.47], [3.63, 6.27, 15.42], [1.83, 6.28, 16.07], [1.8, 9.42, 16.09], [4.54, 7.83, 16.09], [4.54, 7.83, 17.96], [1.82, 6.27, 17.95], [1.81, 9.41, 17.96], [-0.0, 9.42, 18.57], [2.73, 7.84, 18.57], [5.44, 6.26, 18.57], [4.02, 0.23, 9.91]]}, "run_times": ["search for forms and paths on the learned potential PET-MAD, 15 runs (108 to 145 atoms): 2 to 1,237 s each on 8 vCPUs (AMD EPYC, Intel Xeon).", "search for forms and paths on the learned potential PET-MAD (145 atoms): 1,383 s on 16 vCPUs (Intel Xeon).", "force constants on the learned potential PET-MAD, from which DFT's optimiser starts, 6 runs (144 to 145 atoms): 69 to 148 s each on 8 vCPUs (AMD EPYC, Intel Xeon).", "r²SCAN relaxations of forms, paths and saddles in the DFT code, 9 runs (144 to 145 atoms): 19 to 137 s each on one H100.", "r²SCAN single point, with a search for lower electronic states, in the DFT code, 10 runs (109 to 145 atoms): 42 to 57 s each on one H100.", "PBEsol stresses of the perfect crystal, for its lattice, in the DFT code (1 atoms): 5 s on 16 vCPUs (AMD EPYC).", "PBEsol single point, with a search for lower electronic states, in the DFT code, 6 runs (108 to 145 atoms): 20 to 31 s each on one H100.", "RPBE stresses of the perfect crystal, for its lattice, in the DFT code (1 atoms): 5 s on 16 vCPUs (AMD EPYC).", "RPBE single point, with a search for lower electronic states, in the DFT code, 6 runs (108 to 145 atoms): 20 to 28 s each on one H100.", "r²SCAN single point, with a search for lower electronic states, in the DFT code, 2 runs (108 to 144 atoms): 42 to 49 s each on one H200.", "PBEsol single point, with a search for lower electronic states, in the DFT code, 2 runs (108 to 144 atoms): 110 to 323 s each on 16 vCPUs (AMD EPYC).", "RPBE single point, with a search for lower electronic states, in the DFT code, 2 runs (108 to 144 atoms): 113 to 300 s each on 16 vCPUs (AMD EPYC).", "r²SCAN relaxations of forms, paths and saddles in the DFT code, 4 runs (108 to 109 atoms): 287 to 868 s each on 8 vCPUs (AMD EPYC, Intel Xeon).", "r²SCAN single point, with a search for lower electronic states, in the DFT code (108 atoms): 1,091 s on 16 vCPUs (Intel Xeon)."]}